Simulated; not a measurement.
{"material": "ZnO with Sr on 50% of the cation sites, stress-free", "wanted": "its permittivity, stiffness and piezoelectric constants", "series": ["ZnO with 24 X on cation sites, in a cell of 48 formula units, stress-free: the element X changes", "ZnO with n Sr on cation sites, in a cell of 48 formula units, stress-free: the number n changes"], "method": "Plane-wave PAW DFT, at 0 K, in a neutral periodic cell of 48 formula units, Zn24Sr24O48, with a smooth cutoff centred at 570 eV. Structures were searched with the learned potential PET-MAD, and relaxed on the forces of r²SCAN+rVV10. The cations are in one fixed quasi-random arrangement. The cell's a and c are relaxed, and it keeps its hexagonal shape.", "phases": {"wurtzite": {"not_found": "It stayed polar, but distorted past our own limit of 0.40 Å rms. It ended with a mean buckling of 0.4 Å, 5 columns flat, and its atoms 0.49 Å rms sideways from their sites."}}, "run_times": ["one phase's search with PET-MAD, and its r²SCAN+rVV10 relaxations, 2 runs (96 atoms): 458 to 1,124 s each on 8 vCPUs (AMD EPYC, Intel Xeon)."]}